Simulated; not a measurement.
{"formula": "Ca2GaF7", "space_group": "Pnma", "property": "elastic stiffness", "method": {"name": "r²SCAN, from the stresses under small strains with the atoms relaxed, at 0 K", "program": "dft", "known_error": "In our tests of r²SCAN on semiconductors and insulators without moments, the bulk modulus was typically 6% from the measured one (167 crystals), and the shear modulus 4%, mostly too high (57)."}, "notes": ["The remaining notes are on the crystal's structure and ground state.", "The gap of a halide in r²SCAN is typically 25 to 35% too narrow, by our tests."], "caution": "Some of these results are doubtful; see the notes after them.", "structure": {"cell": {"a": 7.782, "b": 7.072, "c": 9.676}, "sites": [["Ca", "4c", 0.1196, 0.25, 0.2429], ["Ca", "4c", 0.3088, 0.25, 0.896], ["Ga", "4c", 0.3161, 0.25, 0.5567], ["F", "4c", 0.0435, 0.25, 0.0118], ["F", "4c", 0.0949, 0.25, 0.6289], ["F", "4c", 0.3765, 0.25, 0.1293], ["F", "8d", 0.1238, 0.5675, 0.1909], ["F", "8d", 0.2484, 0.5698, 0.9203]], "relaxed_in": "r²SCAN", "starting_structure": "a guess, made by putting other elements into another crystal's structure, and relaxing or resizing it with learned potentials"}, "values": {"bulk_modulus_GPa": null, "shear_modulus_GPa": null, "young_modulus_GPa": null, "poisson_ratio": null, "elastically_stable": null, "elastic_constants_GPa": null, "density_g_per_cm3": 3.53}, "ground_state": {"method": "r²SCAN", "program": "dft", "energy_above_hull_meV_per_atom": 1, "magnetic_order": "none"}, "notes_on_the_results": {"notes": ["A strain of about 1% moves atoms by up to 0.16 Å, too far for the stresses to be taken as linear in it, so there are no reliable elastic constants. The crystal is very soft along that motion, or unstable. Atoms of the site F2, counting that element's sites in the structure's order, move furthest, one of them roughly along c, under the strain ε₂ = −1%, ε₅ = +1.5% (x along a and y in the plane of a and b).", "A linear fit to the stresses all the same gives, in GPa, C₁₁ = 132, C₁₂ = 25.4, C₁₃ = 43.2, C₂₂ = 162, C₂₃ = 45.0, C₃₃ = 149, C₄₄ = 29.3, C₅₅ = −12.5, C₆₆ = 14.0 (atoms relaxed under strains of about 1%, x along a and y in the plane of a and b). By those the crystal would be mechanically unstable, but such a fit can't show that it is. These numbers may be far off, and don't count as results."]}, "run_times": {"this_property": ["r²SCAN relaxation in a fixed cell for the elastic constants, 6 runs (40 atoms, 36 k-points): from 27 s (4 steps) to 72 s (6 steps) on 16 vCPUs (Intel Xeon), summing to 5.2 min."]}}